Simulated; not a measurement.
{"title": "Diffusion of Na through Ti₂AlN, as an interstitial", "series": ["Guests in Ti₂AlN, between the sites", "Na in conducting nitrides, between the sites"], "method": "Plane-wave PAW DFT in our DFT code, in a neutral periodic cell of the ideal crystal, of fixed size, at 0 K, with no zero-point energy or spin–orbit coupling. The learned potential PET-OMat-S 1.0 proposed starting structures, and gives none of the values. r²SCAN relaxed them with quicker settings: a 2×2×2 k-mesh, a smearing of 0.2 eV, coarser grids, larger cores for a host's late metals, and plane waves that fade out around 390 eV. r²SCAN's energies are single points at those structures, on a 6×6×5 mesh (interpolated from a coarser one) with that cutoff at 510 eV and a search for lower electronic and magnetic states, and are extrapolated from a smearing of 0.1 eV to none. PBEsol, RPBE and optB86b-vdW gave single points on the coarse mesh, with spin only where r²SCAN has moments and with those structures stretched to each one's own lattice, and take r²SCAN's correction for the mesh. As a second code, VASP repeated r²SCAN's single points on the coarse mesh, at 600 eV and with its own PAW datasets, and takes the same correction. It's left out where its run seems to have lost the guest's moment, or didn't converge.", "search": "The potential found 20 forms and tried 78 paths between them. r²SCAN then made 18 relaxations, screened the saddles that could matter by single points, and made 17 climbing-image elastic bands, from bent starts. No saddle's vibrations were calculated. The search lets the guest push out a host atom that stays near, but adds no other defect to the ideal crystal. This is diffusion through the perfect lattice, while in a real film grain boundaries are often much faster.", "definitions": "The migration barrier is the highest saddle of the lowest path found on which the guest can travel without end, over the defect's lowest form. The highest saddle over the guest's own element is the solution energy plus the barrier. The guest comes from body-centred cubic Na. A relaxation volume is by how much the defect would swell the crystal at a fixed shape (which the bulk modulus also assumes), and directions are on the conventional cell's three axes.", "known_errors": "Interstitials' barriers in compounds haven't been checked against measurements. In tests, a final mesh 1.6 times as dense moved 9 barriers by 0.01 eV on average (0.4% of their size, and 0.03 eV at most), and 21 vacancies' formation energies by 0.03 eV on average (1.4% of their size, and 0.13 eV at most). Cells of twice the size moved 14 barriers by 0.09 eV on average (3.0% of their size, and 0.39 eV at most), and 12 vacancies' formation energies by 0.07 eV on average (2.3% of their size, and 0.29 eV at most). VASP in our DFT code's place moved 7 barriers by 0.01 eV on average (0.3% of their size, and 0.02 eV at most), and 4 vacancies' formation energies by 0.01 eV on average (0.3% of their size, and 0.02 eV at most). The search can miss a lower path or form. Of 53 routes that a test searched again, twice as hard and with other potentials, 4 ended with a saddle or a resting form over 0.1 eV lower, and 2 with one that much higher, by up to 23% of the barrier. ", "host": {"name": "Ti₂AlN", "structure": "layered MAX phase", "space_group": "P6_3/mmc (194)", "r²SCAN lattice constants, Å": [2.977, 2.977, 13.621], "r²SCAN bulk modulus, GPa": 167, "supercell": "128 sites, at least 11.91 Å from their images", "formation energy, eV per atom": {"r²SCAN": -1.3, "PBEsol": -1.29, "RPBE": -1.07, "optB86b-vdW": -1.28, "r²SCAN in VASP": -1.3}, "r²SCAN mean Bader charges, e": {"Ti": 1.36, "Al": -0.84, "N": -1.88}}, "values": {"migration barrier, eV": {"r²SCAN": 0.37, "PBEsol": 0.23, "RPBE": 0.24, "optB86b-vdW": 0.21, "r²SCAN in VASP": 0.38}, "solution energy, eV": {"r²SCAN": 4.85, "PBEsol": 4.89, "RPBE": 4.83, "optB86b-vdW": 4.76, "r²SCAN in VASP": 4.8}, "highest saddle over the guest's own element, eV": {"r²SCAN": 5.21, "PBEsol": 5.12, "RPBE": 5.07, "optB86b-vdW": 4.98, "r²SCAN in VASP": 5.18}, "directions": "That barrier is for travel within the (0 0 1) plane or any equivalent.", "migration barrier in all three dimensions (an upper bound), eV": {"r²SCAN": 6.43, "PBEsol": 6.59, "RPBE": 6.29, "optB86b-vdW": 6.35, "r²SCAN in VASP": 6.46}, "agreement": "r²SCAN, PBEsol, RPBE and optB86b-vdW put the migration barrier from 0.21 to 0.37 eV, a spread of 43% of r²SCAN's value."}, "rates": {"about": "Each is log₁₀ of a rate in s⁻¹, as ν exp(−E/kT) with that functional's energy. ν is 2.7 THz, the frequency in a sine-shaped well of the limiting hop's r²SCAN height, length and mass. That leaves out the entropy and the number of equivalent hops, which can add two or more decades, and an error of 0.1 eV is 0.75 decades at 400 °C. Where the barrier is under a few kT, this law doesn't hold.", "one interstitial's passages over the highest saddle": {"100 °C": {"r²SCAN": 7.5, "PBEsol": 9.3, "RPBE": 9.1, "optB86b-vdW": 9.6}, "400 °C": {"r²SCAN": 9.7, "PBEsol": 10.7, "RPBE": 10.6, "optB86b-vdW": 10.8}, "800 °C": {"r²SCAN": 10.7, "PBEsol": 11.4, "RPBE": 11.3, "optB86b-vdW": 11.4}}}, "the lowest form, in r²SCAN": {"form": "The guest lies off the sites, 1.12 Å from the nearest. Empty or shared site: Al (1.1 Å from the guest). An atom of Al lies off the sites, 2.34 Å from the guest.", "guest's nearest atoms' distances, Å": {"Al": [2.34, 2.54, 2.55], "Ti": [2.49, 2.49]}, "guest's moment, μB": 0.0, "relaxation volume, Å³": 17.3, "atoms around the guest (x y z from it, Å)": "Al 2.02 -1.18 0.00; Ti -0.56 0.31 2.41; Ti -0.56 0.31 -2.41; Al -0.56 2.48 0.00; Al -2.43 -0.76 0.00; Al 2.44 2.01 0.00; Al -0.52 -3.13 0.00; Ti 2.47 0.29 2.25; Ti 2.47 0.29 -2.25; Ti 0.97 -2.30 2.25; Ti 0.97 -2.30 -2.25"}, "the highest saddle, in r²SCAN": {"on a hop in which": "the guest moves 2.61 Å, an atom of Al moves 1.48 Å and an atom of Al moves 1.22 Å", "guest's nearest atoms' distances, Å": {"Al": [2.31, 2.32, 2.35], "Ti": [2.81, 2.81, 2.85, 2.85, 2.89, 2.89]}, "guest's Bader charge, e": 0.62, "guest's Bader volume, Å³": 6.8, "guest's moment, μB": 0.0, "relaxation volume, Å³": 17.7, "atoms around the guest (x y z from it, Å)": "Al -0.22 2.30 0.00; Al -1.71 -1.57 0.00; Al 2.18 -0.89 0.00; Ti -1.43 0.88 -2.25; Ti -1.43 0.88 2.26; Ti 0.10 -1.75 -2.24; Ti 0.10 -1.75 2.24; Ti 1.60 0.88 -2.24; Ti 1.60 0.88 2.24; N 0.08 0.00 -3.38; N 0.08 0.00 3.38; Al -2.95 1.68 0.00"}, "path": {"about": "Energies here are r²SCAN's with the quicker settings, over form A, which is the lowest with the final ones. These hops can be repeated without end, and each round advances the guest by 2.58 Å along [1 2 0] on average.", "forms": {"A": {"energy, eV": 0.0, "form": "The guest lies off the sites, 1.12 Å from the nearest. Empty or shared site: Al (1.1 Å from the guest). An atom of Al lies off the sites, 2.34 Å from the guest."}}, "hops": [{"from": "A", "to": "A", "in which": "the guest moves 2.61 Å, an atom of Al moves 1.48 Å and an atom of Al moves 1.22 Å", "top, eV": 0.38}]}, "run_times": ["r²SCAN relaxation of the perfect supercell, in our DFT code (128 atoms): 70 s on 16 vCPUs (AMD EPYC).", "r²SCAN single points at the full cutoff, on the fine mesh with a search for lower electronic states, and on the coarse mesh, in our DFT code (128 atoms): 373 s on 32 vCPUs (AMD EPYC).", "single points in PBEsol, RPBE, optB86b-vdW, in our DFT code (128 atoms): 147 s on 8 vCPUs (AMD EPYC).", "relaxations of a reference crystal or molecule in each functional, in our DFT code, 10 runs (1 to 8 atoms): 6 to 39 s each on 8 vCPUs (AMD EPYC, Intel Xeon).", "a search for forms and paths with the learned potential PET-OMat-S 1.0, which only proposes structures (129 atoms): 1,829 s on 8 vCPUs (Intel Xeon).", "a stretch of the search for the lowest path, which is many r²SCAN relaxations and elastic bands, in our DFT code (129 atoms): 704 s on one H100.", "r²SCAN single points at the full cutoff, on the fine mesh with a search for lower electronic states, and on the coarse mesh, in our DFT code, 5 runs (129 atoms): 37 to 64 s each on one H100.", "single points in PBEsol, RPBE, optB86b-vdW, in our DFT code (129 atoms): 55 s on one H100."]}